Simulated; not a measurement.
{"series": "Adsorption of aniline on amorphous Al₂O₃", "what_changes": "how the surface is ended", "about": "These values are gathered from the members' own records, and the series may have further members that aren't given here. A pair of members is compared in the methods that have both. The methods disagree on it if two put it in opposite orders, each by more than any stated margin, and it's otherwise too close to tell if one is within that margin. Signs are counted likewise. A percentage is null where the mean size is within the margin. Agreement between methods doesn't show that they're right.", "quantities": [{"quantity": "adsorption energy, in eV", "methods_and_checks": ["Plane-wave PAW DFT, with one adsorbate in a periodic slab's cell. A learned potential proposed the poses, r²SCAN+rVV10 relaxed the best, and the other functionals took its lowest structure, which they relaxed again on metals and left as it was elsewhere, so another form may be lower in them. Each value is for the lowest structure found in which the adsorbate stays whole, counted from the clean slab and the free adsorbate, and is negative for binding. A member that reacted in every start, or in effect in its lowest structure, is missing. Reactions weren't searched for and no barrier was calculated, so a member with no remark on a lower product may be only metastable too. Members can also differ in their cell, as each one's coverage shows, and unlike surfaces in their slab's thickness and in how fully they're ended."], "members": [{"member": "bare amorphous Al₂O₃", "note": "0.9 per nm²; N bonded to the surface's Al at 2.03 Å; its class is unchecked against measurements. ", "r²SCAN+rVV10": -1.8, "rev-vdW-DF2": -1.62, "RPBE-D3": -1.61, "HSE06-D3": -1.87, "ωB97M-V": -1.88}, {"member": "amorphous Al₂O₃ with 7.2 F per nm²", "note": "0.9 per nm²; N bonded to the surface's Al at 2.03 Å, with 1 Al–F bond of the slab opened; counted from a metastable form of the clean slab; its class is unchecked against measurements", "r²SCAN+rVV10": -2.0, "rev-vdW-DF2": -1.87, "RPBE-D3": -1.94, "HSE06-D3": -2.12, "ωB97M-V": -2.11}, {"member": "amorphous Al₂O₃ with 7.2 OH per nm²", "note": "0.9 per nm²; N bonded to the surface's Al at 2.11 Å; counted from a metastable form of the clean slab; its class is unchecked against measurements", "r²SCAN+rVV10": -1.44, "rev-vdW-DF2": -1.32, "RPBE-D3": -1.39, "HSE06-D3": -1.51, "ωB97M-V": -1.54}], "agreement": {"margin": 0.05, "all methods": {"on_each_member's_sign": {"agree": 3, "disagree": 0}, "on_each_pair's_order": {"agree": 3, "disagree": 0}}, "rev-vdW-DF2 against r²SCAN+rVV10": {"on_each_member's_sign": {"agree": 3, "disagree": 0}, "on_each_pair's_order": {"agree": 3, "disagree": 0}, "mean_difference": 0.143, "mean_absolute_difference_as_percent_of_the_mean_size": 8.2, "mean_absolute_difference_in_changes_between_members_as_percent_of_their_mean_size": 10.7}, "RPBE-D3 against r²SCAN+rVV10": {"on_each_member's_sign": {"agree": 3, "disagree": 0}, "on_each_pair's_order": {"agree": 3, "disagree": 0}, "mean_difference": 0.1, "mean_absolute_difference_as_percent_of_the_mean_size": 5.7, "mean_absolute_difference_in_changes_between_members_as_percent_of_their_mean_size": 25.0}, "HSE06-D3 against r²SCAN+rVV10": {"on_each_member's_sign": {"agree": 3, "disagree": 0}, "on_each_pair's_order": {"agree": 3, "disagree": 0}, "mean_difference": -0.0867, "mean_absolute_difference_as_percent_of_the_mean_size": 5.0, "mean_absolute_difference_in_changes_between_members_as_percent_of_their_mean_size": 8.9}, "ωB97M-V against r²SCAN+rVV10": {"on_each_member's_sign": {"agree": 3, "disagree": 0}, "on_each_pair's_order": {"agree": 3, "disagree": 0}, "mean_difference": -0.0967, "mean_absolute_difference_as_percent_of_the_mean_size": 5.5, "mean_absolute_difference_in_changes_between_members_as_percent_of_their_mean_size": 5.4}}}]}